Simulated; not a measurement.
{"series": "Interstitials diffusing along the (103)[010] symmetric tilt boundary of MoSi2 (C11b)", "what_changes": "the moving element", "about": "These values are gathered from the members' own records, and the series may have further members that aren't given here. A pair of members is compared in the methods that have both. The methods disagree on it if two put it in opposite orders, each by more than any stated margin, and it's otherwise too close to tell if one is within that margin. Signs are counted likewise. A percentage is null where the mean size is within the margin. Agreement between methods doesn't show that they're right.", "quantities": [{"quantity": "migration barrier in the easiest direction, in eV", "methods_and_checks": ["r²SCAN forms and saddles in the DFT code, from a learned potential's search, with the other methods as single points on those structures, scaled to their own lattices. They're at 0 K, with one defect in a small periodic cell. Each migration barrier counts from the lowest state in its own cell, so a boundary that binds the mover can have a higher one than the crystal and still carry more. A migration barrier leaves out the cost of forming the defect. Antisites weren't sought beside a guest, while one of the host's own defects stands for any small group that was found with that atom less or more. Too few measurements could be compared to pass or fail our migration barriers in conducting compounds. The mean error of r²SCAN was 1.56 eV for 3 loosely measured activation energies of guests in films of TiN (205% of their size, with all of ours too high). Such measurements disagree widely, and a film may have open gaps between its grains."], "members": [{"member": "H as an interstitial", "r²SCAN": 0.33, "PBEsol": 0.32, "RPBE": 0.29}, {"member": "B as an interstitial", "r²SCAN": 2.77, "PBEsol": 2.7, "RPBE": 2.53}, {"member": "N as an interstitial", "r²SCAN": 0.8, "PBEsol": 0.82, "RPBE": 0.7}, {"member": "O as an interstitial", "r²SCAN": 0.65, "PBEsol": 0.57, "RPBE": 0.54}, {"member": "F as an interstitial", "note": "For F as an interstitial, at the boundary: its lowest form also has Si of the clean cell over 0.7 Å from any site, as when the guest pushes an atom aside or takes its place.", "r²SCAN": 0.89, "PBEsol": 0.66, "RPBE": 0.74}, {"member": "the Si interstitial"}, {"member": "the Mo interstitial", "r²SCAN": 1.58, "PBEsol": 1.54, "RPBE": 1.51}]}, {"quantity": "segregation energy of the lowest state, in eV (negative where it's bound)", "methods_and_checks": ["r²SCAN forms and saddles in the DFT code, from a learned potential's search, with the other methods as single points on those structures, scaled to their own lattices. They're at 0 K, with one defect in a small periodic cell. Each migration barrier counts from the lowest state in its own cell, so a boundary that binds the mover can have a higher one than the crystal and still carry more. A migration barrier leaves out the cost of forming the defect. Antisites weren't sought beside a guest, while one of the host's own defects stands for any small group that was found with that atom less or more. Too few measurements could be compared to pass or fail our migration barriers in conducting compounds. The mean error of r²SCAN was 1.56 eV for 3 loosely measured activation energies of guests in films of TiN (205% of their size, with all of ours too high). Such measurements disagree widely, and a film may have open gaps between its grains. The perfect crystal's energy, from which a segregation energy counts, is corrected to a cell of 432 sites, by a method's own change there, or else by that of r²SCAN (or RPBE, for RPBE+D4). In MoSi2 and WSi2 a defect's energy can converge slowly with the cell's size. So a weak binding's sign may differ at a lower coverage. "], "members": [{"member": "H as an interstitial", "PBEsol": 0.04, "RPBE": 0.04}, {"member": "B as an interstitial", "r²SCAN": -0.51, "PBEsol": -0.56, "RPBE": -0.65}, {"member": "N as an interstitial", "r²SCAN": -1.36, "PBEsol": -1.21, "RPBE": -1.12}, {"member": "O as an interstitial", "r²SCAN": -1.27, "PBEsol": -1.09, "RPBE": -1.09}, {"member": "F as an interstitial", "note": "For F as an interstitial, at the boundary: its lowest form also has Si of the clean cell over 0.7 Å from any site, as when the guest pushes an atom aside or takes its place.", "r²SCAN": -1.45, "PBEsol": -1.47, "RPBE": -1.4}, {"member": "the Si interstitial", "r²SCAN": -0.12, "PBEsol": -0.21, "RPBE": -0.28}, {"member": "the Mo interstitial", "r²SCAN": -2.17, "PBEsol": -2.17, "RPBE": -2.12}]}, {"quantity": "migration barrier in the easiest direction less the perfect crystal's, in eV", "methods_and_checks": ["r²SCAN forms and saddles in the DFT code, from a learned potential's search, with the other methods as single points on those structures, scaled to their own lattices. They're at 0 K, with one defect in a small periodic cell. Each migration barrier counts from the lowest state in its own cell, so a boundary that binds the mover can have a higher one than the crystal and still carry more. A migration barrier leaves out the cost of forming the defect. Antisites weren't sought beside a guest, while one of the host's own defects stands for any small group that was found with that atom less or more. Too few measurements could be compared to pass or fail our migration barriers in conducting compounds. The mean error of r²SCAN was 1.56 eV for 3 loosely measured activation energies of guests in films of TiN (205% of their size, with all of ours too high). Such measurements disagree widely, and a film may have open gaps between its grains."], "members": [{"member": "H as an interstitial", "r²SCAN": -0.03, "PBEsol": -0.11}, {"member": "B as an interstitial"}, {"member": "N as an interstitial", "r²SCAN": -0.16, "PBEsol": -0.12, "RPBE": -0.17}, {"member": "O as an interstitial", "r²SCAN": -0.21, "PBEsol": -0.3, "RPBE": -0.27}, {"member": "F as an interstitial", "note": "For F as an interstitial, at the boundary: its lowest form also has Si of the clean cell over 0.7 Å from any site, as when the guest pushes an atom aside or takes its place.", "r²SCAN": 0.42, "PBEsol": 0.42, "RPBE": 0.44}, {"member": "the Si interstitial"}, {"member": "the Mo interstitial"}]}, {"quantity": "activation energy of that mover's dilute flux in the easiest direction less the perfect crystal's, in eV (with the segregation energy counted)", "methods_and_checks": ["r²SCAN forms and saddles in the DFT code, from a learned potential's search, with the other methods as single points on those structures, scaled to their own lattices. They're at 0 K, with one defect in a small periodic cell. Each migration barrier counts from the lowest state in its own cell, so a boundary that binds the mover can have a higher one than the crystal and still carry more. A migration barrier leaves out the cost of forming the defect. Antisites weren't sought beside a guest, while one of the host's own defects stands for any small group that was found with that atom less or more. Too few measurements could be compared to pass or fail our migration barriers in conducting compounds. The mean error of r²SCAN was 1.56 eV for 3 loosely measured activation energies of guests in films of TiN (205% of their size, with all of ours too high). Such measurements disagree widely, and a film may have open gaps between its grains. The perfect crystal's energy, from which a segregation energy counts, is corrected to a cell of 432 sites, by a method's own change there, or else by that of r²SCAN (or RPBE, for RPBE+D4). In MoSi2 and WSi2 a defect's energy can converge slowly with the cell's size. So a weak binding's sign may differ at a lower coverage. "], "members": [{"member": "H as an interstitial", "r²SCAN": 0.02, "PBEsol": -0.06, "RPBE": -0.03}, {"member": "B as an interstitial", "r²SCAN": 0.1, "PBEsol": 0.18}, {"member": "N as an interstitial", "r²SCAN": -1.52, "PBEsol": -1.33, "RPBE": -1.29}, {"member": "O as an interstitial", "r²SCAN": -1.47, "PBEsol": -1.39, "RPBE": -1.36}, {"member": "F as an interstitial", "note": "For F as an interstitial, at the boundary: its lowest form also has Si of the clean cell over 0.7 Å from any site, as when the guest pushes an atom aside or takes its place.", "r²SCAN": -1.03, "PBEsol": -1.04, "RPBE": -0.96}, {"member": "the Si interstitial", "PBEsol": -0.14}, {"member": "the Mo interstitial", "r²SCAN": -1.97, "PBEsol": -1.86, "RPBE": -1.87}]}]}